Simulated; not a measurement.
{"material": "Pmc2₁ AlInN₂(010) [wurtzite (10-10)] on Pmc2₁ AlGaN₂(100) [wurtzite (11-20)]", "family": "junctions of semiconductors and insulators", "design": {"substrate": "AlGaN2", "film": "AlInN2", "fit": 1}, "method": "One abrupt interface between two stoichiometric slabs in vacuum, at 0 K, with the film strained to the substrate. Indices are on the axes of each space group's standard setting. Each crystal was relaxed beforehand in r²SCAN+rVV10 in VASP. The learned potential PET-MAD ranked its faces and endings, and with D3 chose the arrangement, and but for magnetic metals and some other magnets set the film's thinning and inner displacements and each slab's far face, which DFT holds as they are. r²SCAN+rVV10 in our DFT code (PAW, 480 eV, dipole correction) relaxed up to 6 Å on each side of the interface, and the same atoms of each slab alone, for up to three pairs of endings. The values are those of the pair with the highest work of separation less the cost of its two cuts, which is the potential's less what the bare slabs gain in DFT. Band edges are those of the unstrained bulk crystals in HSE06, plus any spin–orbit shift from r²SCAN in VASP, lined up by the atoms' potentials in each slab's middle, and followed to the interface along any field there.", "check_against_measurements": {"summary": "The valence offsets were compared with published measurements on 103 pairs, whatever face was measured, and the conduction offsets on 40, many of them derived from measured gaps. They were 0.91 and 0.93 eV off (root mean square). Half of the valence offsets were within 0.38 eV, but 19 missed by over 1 eV, and the worst by 3.9 eV. Sorted afterwards, those with a face that is said to be made neutral by a partly filled plane, or with a warning of a field, did no better than predicting no change, and those with a gap of over 6 eV were about 1.2 eV off. The work and the dipole are unchecked. About a fifth of the library was added after this comparison: most of its magnets, ordered alloys and semimetals, every crystal of over 24 atoms, and those with Pr, Nd or a noble gas.", "properties": {"valence offset": {"bar": "missed, with a mean error in a change of 0.92 eV, against a bar of 0.35 and 1.76 for predicting no change", "least_change_taken_as_resolved": "0.95 eV"}, "conduction offset": {"bar": "missed, with a mean error in a change of 0.70 eV, against a bar of 0.35 and 1.42 for predicting no change", "least_change_taken_as_resolved": "0.95 eV"}}}, "warnings": ["Under this face, AlGaN₂'s ordered cell has planes with unlike shares of Ga and Al, where a random alloy's are alike. So its bare levels and the values belong to this ordering and ending, and needn't be the alloy's.", "Under this face, AlInN₂'s ordered cell has planes with unlike shares of In and Al, where a random alloy's are alike. So its bare levels and the values belong to this ordering and ending, and needn't be the alloy's.", "AlGaN₂ is a small ordered cell, which stands for a crystal whose mixed atoms are usually disordered. Its gap and band edges may differ from a random one's by a few tenths of an eV.", "AlInN₂ is a small ordered cell, which stands for a crystal whose mixed atoms are usually disordered. Its gap and band edges may differ from a random one's by a few tenths of an eV.", "Nothing tests how far the two crystals would react in time, or whether this interface could be grown. Other faces, endings or oxygen contents can give very different values."], "substrate": {"formula": "AlGaN2", "space_group": "Pmc2_1", "lattice_lengths_A": [3.141, 5.435, 5.088], "face": "(100)", "cells_in_the_ending": 1, "outer_planes_before_relaxing": "Al₂N₂, Ga₂N₂ at 1.6 Å", "on_the_relaxed_bare_face": "each element's outermost atom lies at a depth of 0.0 Å for N, 0.2 Å for Al and 1.5 Å for Ga", "hse06_gap_eV": 4.39, "r2scan_rvv10_gap_without_spin_orbit_coupling_eV": 3.55, "spin_orbit_coupling_included": true, "bare_ionisation_energy_eV": 6.69, "bare_electron_affinity_eV": 2.3}, "film": {"formula": "AlInN2", "space_group": "Pmc2_1", "lattice_lengths_A": [3.288, 5.762, 5.368], "face": "(010)", "cells_in_the_ending": 1, "outer_planes_before_relaxing": "InN, AlN at 1.0 Å, AlN at 2.7 Å", "on_the_relaxed_bare_face": "each element's outermost atom lies at a depth of 0.0 Å for N, 0.1 Å for In and 0.7 Å for Al", "note": "The lattice lengths are the unstrained crystal's, and the bare levels the strained film's.", "hse06_gap_eV": 2.51, "r2scan_rvv10_gap_without_spin_orbit_coupling_eV": 1.75, "spin_orbit_coupling_included": true, "bare_ionisation_energy_eV": 6.11, "bare_electron_affinity_eV": 3.6}, "fit": "3 cells of AlInN₂(010) on 2 of AlGaN₂(100), with [001] along [010], in 55.3 Å² and 192 atoms; the film is strained by +3.2% and +1.2% in the plane and −1.6% along its normal", "values": {"valence_offset_eV": 0.68, "conduction_offset_eV": -1.19, "work_of_separation_J_per_m2": 1.84, "shortest_distance_across_A": 1.6, "interface_dipole_eV": 0.11, "alignment": "straddling (type I), with the lower conduction edge in AlInN₂ and the higher valence edge in AlInN₂"}, "standard_errors": {}, "definitions": {"valence_offset_eV": "The film's valence edge less the substrate's.", "conduction_offset_eV": "The film's conduction edge less the substrate's.", "work_of_separation_J_per_m2": "The energy to part the interface into two relaxed slabs, with the film still strained.", "shortest_distance_across_A": "The shortest distance between an atom of the substrate and one of the film.", "interface_dipole_eV": "How far joining raises the film's levels against the substrate's, from where a common vacuum level puts them."}, "search": ["the learned potential PET-MAD, with D3's dispersion, relaxed 32 placings of 2 pairs of endings, and has a work of separation of 1.90 J/m² for this one", "AlGaN₂ ends, before relaxing and in one cell of its face, in Al₂N₂, Ga₂N₂ at 1.6 Å", "AlInN₂ ends, before relaxing and in one cell of its face, in InN, AlN at 1.0 Å, AlN at 2.7 Å", "AlGaN₂'s indices are on its ordered cell's axes, and its (100) is the (11-20) face of its parent wurtzite", "AlInN₂'s indices are on its ordered cell's axes, and its (010) is the (10-10) face of its parent wurtzite"], "other_endings": ["in the same DFT with AlGaN₂ ending in Ga₂N₂, Al₂N₂ at 1.6 Å, which ranks 0.17 J/m² behind: valence offset +0.55 eV, conduction offset −1.32 eV, dipole −0.31 eV and work of separation 1.66 J/m², with a bare ionisation energy of 6.97 eV for AlGaN₂ and N–Ga nearest across (its joined cell's furthest atom, of N, moved 0.43 Å)"], "bonding": "shortest distance across 1.60 Å (N–N, the film's atom first); contacts within 1.17 times their covalent radii and 0.7 Å of both atoms' shortest: N–N 1.8 per nm² at 1.60 Å, N–Al 3.6 per nm² at 1.87–1.90 Å, In–N 3.6 per nm² at 2.20–2.23 Å, In–Al 3.6 per nm² at 2.45–2.89 Å", "structure": {"cell_A": [[0.0, 5.435, 0.0], [-10.175, 0.0, 0.0], [0.0, 0.0, 53.76]], "symbols": "Ga Ga N N Al Al N N Ga Ga N N Al Al N N Ga Ga N N Al Al N N Ga Ga N N Al Al N N Ga Ga N N Al Al N N Ga Ga N N Al Al N N Ga Ga N N Al Al N N Ga Ga N N Al Al N N Ga Ga N N Al Al N N Ga Ga N N Al Al N N Ga Ga N N Al Al N N Ga Ga N N Al Al N N In N Al N N Al N In In N Al N N Al N In In N Al N N Al N In In N Al N N Al N In In N Al N N Al N In In N Al N N Al N In In N Al N N Al N In In N Al N N Al N In In N Al N N Al N In In N Al N N Al N In In N Al N N Al N In In N Al N N Al N In", "substrate_atoms": 96, "positions_from_the_learned_potential_A": [[-0.12, 4.7, 7.31], [-2.66, 0.74, 7.31], [-1.93, 4.48, 7.13], [-4.47, 0.95, 7.13], [-2.54, 3.6, 8.63], [-10.17, 1.84, 8.63], [-4.43, 3.59, 8.66], [-1.88, 1.85, 8.66], [-0.0, 4.53, 10.26], [-2.55, 0.91, 10.26], [-1.97, 4.48, 10.23], [-4.51, 0.95, 10.24], [-2.55, 3.62, 11.81], [-0.0, 1.82, 11.81], [-4.44, 3.58, 11.81], [-1.89, 1.85, 11.81], [-0.0, 4.52, 13.38], [-2.55, 0.92, 13.38], [-1.96, 4.49, 13.38], [-4.51, 0.94, 13.38], [-2.54, 3.62, 14.95], [-0.0, 1.82, 14.95], [-4.43, 3.58, 14.95], [-1.89, 1.85, 14.95], [-0.0, 4.52, 16.52], [-2.55, 0.92, 16.52], [-1.96, 4.49, 16.52], [-4.51, 0.94, 16.52], [-2.54, 3.62, 18.09], [-0.0, 1.82, 18.09], [-4.43, 3.58, 18.09], [-1.89, 1.85, 18.09], [-0.01, 4.51, 19.64], [-2.54, 0.91, 19.65], [-1.97, 4.48, 19.68], [-4.5, 0.95, 19.66], [-2.55, 3.6, 21.25], [-0.0, 1.81, 21.13], [-4.45, 3.61, 21.32], [-1.89, 1.84, 21.23], [-0.03, 4.52, 22.77], [-2.56, 0.87, 22.79], [-1.98, 4.47, 22.83], [-4.51, 0.98, 22.77], [-2.34, 3.57, 24.45], [-0.06, 1.97, 23.94], [-4.32, 3.61, 24.63], [-1.81, 1.77, 24.3], [-5.21, 4.7, 7.31], [-7.75, 0.74, 7.31], [-7.02, 4.48, 7.13], [-9.56, 0.95, 7.13], [-7.63, 3.6, 8.63], [-5.08, 1.84, 8.63], [-9.52, 3.59, 8.66], [-6.97, 1.85, 8.66], [-5.09, 4.53, 10.26], [-7.63, 0.91, 10.26], [-7.05, 4.48, 10.23], [-9.6, 0.95, 10.24], [-7.63, 3.62, 11.81], [-5.09, 1.82, 11.81], [-9.53, 3.58, 11.81], [-6.98, 1.85, 11.81], [-5.09, 4.52, 13.38], [-7.63, 0.92, 13.38], [-7.05, 4.49, 13.38], [-9.6, 0.94, 13.38], [-7.63, 3.62, 14.95], [-5.09, 1.82, 14.95], [-9.52, 3.58, 14.95], [-6.98, 1.85, 14.95], [-5.09, 4.52, 16.52], [-7.63, 0.92, 16.52], [-7.05, 4.49, 16.52], [-9.6, 0.94, 16.52], [-7.63, 3.62, 18.09], [-5.09, 1.82, 18.09], [-9.52, 3.58, 18.09], [-6.98, 1.85, 18.09], [-5.08, 4.52, 19.67], [-7.62, 0.91, 19.64], [-7.04, 4.49, 19.67], [-9.58, 0.92, 19.62], [-7.62, 3.62, 21.24], [-5.09, 1.84, 21.19], [-9.52, 3.57, 21.22], [-6.97, 1.85, 21.21], [-5.09, 4.58, 22.91], [-7.62, 0.9, 22.75], [-7.04, 4.49, 22.86], [-9.55, 0.89, 22.68], [-7.79, 3.62, 24.37], [-5.2, 1.94, 24.2], [-9.61, 3.57, 24.31], [-7.06, 1.89, 24.3], [-8.04, 3.37, 46.49], [-8.04, 1.32, 46.63], [-9.74, 0.83, 45.92], [-9.74, 4.36, 45.71], [-9.74, 1.66, 44.15], [-9.73, 3.55, 43.96], [-8.04, 4.09, 43.2], [-8.04, 0.86, 43.12], [-8.04, 3.56, 41.09], [-8.04, 1.36, 41.0], [-9.73, 0.84, 40.18], [-9.73, 4.38, 40.05], [-9.74, 1.66, 38.48], [-9.73, 3.56, 38.35], [-8.04, 4.08, 37.53], [-8.04, 0.85, 37.44], [-8.04, 3.56, 35.42], [-8.04, 1.36, 35.33], [-9.73, 0.84, 34.51], [-9.73, 4.38, 34.38], [-9.74, 1.66, 32.81], [-9.73, 3.56, 32.68], [-8.04, 4.08, 31.86], [-8.04, 0.85, 31.77], [-8.1, 3.59, 29.69], [-8.09, 1.37, 29.65], [-9.73, 0.85, 28.74], [-9.75, 4.38, 28.47], [-9.74, 1.68, 26.92], [-9.77, 3.61, 26.6], [-7.81, 4.2, 26.14], [-7.88, 0.9, 26.12], [-1.26, 3.37, 46.49], [-1.26, 1.32, 46.63], [-2.95, 0.83, 45.92], [-2.95, 4.36, 45.71], [-2.95, 1.66, 44.15], [-2.95, 3.55, 43.96], [-1.26, 4.09, 43.2], [-1.26, 0.86, 43.12], [-1.26, 3.56, 41.09], [-1.26, 1.36, 41.0], [-2.95, 0.84, 40.18], [-2.95, 4.38, 40.05], [-2.95, 1.66, 38.48], [-2.95, 3.56, 38.35], [-1.25, 4.08, 37.53], [-1.26, 0.85, 37.44], [-1.26, 3.56, 35.42], [-1.26, 1.36, 35.33], [-2.95, 0.84, 34.51], [-2.95, 4.38, 34.38], [-2.95, 1.66, 32.81], [-2.95, 3.56, 32.68], [-1.25, 4.08, 31.86], [-1.26, 0.85, 31.77], [-1.19, 3.58, 29.72], [-1.2, 1.36, 29.65], [-2.94, 0.83, 28.98], [-2.98, 4.38, 28.8], [-2.97, 1.67, 27.34], [-2.99, 3.53, 27.16], [-1.56, 4.11, 26.09], [-1.42, 0.8, 26.22], [-4.65, 3.37, 46.49], [-4.65, 1.32, 46.63], [-6.34, 0.83, 45.92], [-6.34, 4.36, 45.71], [-6.34, 1.66, 44.15], [-6.34, 3.55, 43.96], [-4.65, 4.09, 43.2], [-4.65, 0.86, 43.12], [-4.65, 3.56, 41.09], [-4.65, 1.36, 41.0], [-6.34, 0.84, 40.18], [-6.34, 4.38, 40.05], [-6.34, 1.66, 38.48], [-6.34, 3.56, 38.35], [-4.65, 4.08, 37.53], [-4.65, 0.85, 37.44], [-4.65, 3.56, 35.42], [-4.65, 1.36, 35.33], [-6.34, 0.84, 34.51], [-6.34, 4.38, 34.38], [-6.34, 1.66, 32.81], [-6.34, 3.56, 32.68], [-4.65, 4.08, 31.86], [-4.65, 0.85, 31.77], [-4.67, 3.54, 29.81], [-4.65, 1.36, 29.72], [-6.36, 0.84, 28.95], [-6.3, 4.4, 28.74], [-6.33, 1.7, 27.32], [-6.32, 3.56, 27.06], [-4.62, 3.97, 26.13], [-4.62, 0.75, 26.36]], "relaxed_positions_A": [[-0.12, 4.7, 7.31], [-2.66, 0.74, 7.31], [-1.93, 4.48, 7.13], [-4.47, 0.95, 7.13], [-2.54, 3.6, 8.63], [-10.17, 1.84, 8.63], [-4.43, 3.59, 8.66], [-1.88, 1.85, 8.66], [-0.0, 4.53, 10.26], [-2.55, 0.91, 10.26], [-1.97, 4.48, 10.23], [-4.51, 0.95, 10.24], [-2.55, 3.62, 11.81], [-0.0, 1.82, 11.81], [-4.44, 3.58, 11.81], [-1.89, 1.85, 11.81], [-0.0, 4.52, 13.38], [-2.55, 0.92, 13.38], [-1.96, 4.49, 13.38], [-4.51, 0.94, 13.38], [-2.54, 3.62, 14.95], [-0.0, 1.82, 14.95], [-4.43, 3.58, 14.95], [-1.89, 1.85, 14.95], [-0.0, 4.52, 16.52], [-2.55, 0.92, 16.52], [-1.96, 4.49, 16.52], [-4.51, 0.94, 16.52], [-2.54, 3.62, 18.09], [-0.0, 1.82, 18.09], [-4.43, 3.58, 18.09], [-1.89, 1.85, 18.09], [-0.01, 4.51, 19.66], [-2.54, 0.91, 19.66], [-1.97, 4.48, 19.68], [-4.5, 0.95, 19.65], [-2.56, 3.6, 21.26], [0.0, 1.81, 21.16], [-4.45, 3.61, 21.32], [-1.89, 1.83, 21.23], [-0.03, 4.51, 22.79], [-2.56, 0.87, 22.81], [-1.98, 4.45, 22.83], [-4.5, 0.98, 22.73], [-2.34, 3.55, 24.47], [-0.02, 1.94, 24.02], [-4.31, 3.59, 24.62], [-1.79, 1.76, 24.31], [-5.21, 4.7, 7.31], [-7.75, 0.74, 7.31], [-7.02, 4.48, 7.13], [-9.56, 0.95, 7.13], [-7.63, 3.6, 8.63], [-5.08, 1.84, 8.63], [-9.52, 3.59, 8.66], [-6.97, 1.85, 8.66], [-5.09, 4.53, 10.26], [-7.63, 0.91, 10.26], [-7.05, 4.48, 10.23], [-9.6, 0.95, 10.24], [-7.63, 3.62, 11.81], [-5.09, 1.82, 11.81], [-9.53, 3.58, 11.81], [-6.98, 1.85, 11.81], [-5.09, 4.52, 13.38], [-7.63, 0.92, 13.38], [-7.05, 4.49, 13.38], [-9.6, 0.94, 13.38], [-7.63, 3.62, 14.95], [-5.09, 1.82, 14.95], [-9.52, 3.58, 14.95], [-6.98, 1.85, 14.95], [-5.09, 4.52, 16.52], [-7.63, 0.92, 16.52], [-7.05, 4.49, 16.52], [-9.6, 0.94, 16.52], [-7.63, 3.62, 18.09], [-5.09, 1.82, 18.09], [-9.52, 3.58, 18.09], [-6.98, 1.85, 18.09], [-5.08, 4.52, 19.69], [-7.63, 0.91, 19.65], [-7.04, 4.49, 19.67], [-9.59, 0.92, 19.63], [-7.61, 3.62, 21.26], [-5.09, 1.84, 21.19], [-9.51, 3.57, 21.22], [-6.97, 1.85, 21.2], [-5.07, 4.57, 22.97], [-7.6, 0.9, 22.76], [-7.03, 4.49, 22.86], [-9.55, 0.88, 22.7], [-7.76, 3.6, 24.39], [-5.15, 1.87, 24.26], [-9.59, 3.57, 24.32], [-7.05, 1.88, 24.3], [-8.03, 3.3, 46.54], [-8.03, 1.25, 46.68], [-9.73, 0.77, 45.96], [-9.73, 4.3, 45.76], [-9.73, 1.59, 44.19], [-9.73, 3.48, 44.01], [-8.03, 4.02, 43.24], [-8.03, 0.8, 43.16], [-8.03, 3.5, 41.14], [-8.03, 1.29, 41.05], [-9.73, 0.78, 40.23], [-9.73, 4.32, 40.09], [-9.73, 1.6, 38.53], [-9.73, 3.49, 38.4], [-8.03, 4.01, 37.58], [-8.03, 0.78, 37.49], [-8.03, 3.5, 35.46], [-8.03, 1.29, 35.38], [-9.73, 0.78, 34.56], [-9.73, 4.32, 34.42], [-9.73, 1.6, 32.86], [-9.73, 3.49, 32.73], [-8.03, 4.01, 31.9], [-8.03, 0.78, 31.82], [-8.08, 3.53, 29.71], [-8.09, 1.3, 29.7], [-9.72, 0.79, 28.76], [-9.74, 4.32, 28.5], [-9.73, 1.64, 26.91], [-9.75, 3.58, 26.62], [-7.8, 4.16, 26.17], [-7.81, 0.87, 26.15], [-1.25, 3.3, 46.54], [-1.25, 1.25, 46.68], [-2.94, 0.77, 45.96], [-2.94, 4.3, 45.76], [-2.94, 1.59, 44.19], [-2.94, 3.48, 44.01], [-1.25, 4.02, 43.24], [-1.25, 0.8, 43.16], [-1.25, 3.5, 41.14], [-1.25, 1.29, 41.05], [-2.94, 0.78, 40.23], [-2.94, 4.32, 40.09], [-2.94, 1.6, 38.53], [-2.94, 3.49, 38.4], [-1.25, 4.01, 37.58], [-1.25, 0.78, 37.49], [-1.25, 3.5, 35.46], [-1.25, 1.29, 35.38], [-2.94, 0.78, 34.56], [-2.94, 4.32, 34.42], [-2.94, 1.6, 32.86], [-2.94, 3.49, 32.73], [-1.25, 4.01, 31.9], [-1.25, 0.78, 31.82], [-1.18, 3.52, 29.75], [-1.18, 1.3, 29.7], [-2.93, 0.78, 29.02], [-2.97, 4.33, 28.84], [-2.95, 1.63, 27.41], [-2.99, 3.48, 27.19], [-1.55, 4.07, 26.12], [-1.45, 0.77, 26.24], [-4.64, 3.3, 46.54], [-4.64, 1.25, 46.68], [-6.34, 0.77, 45.96], [-6.34, 4.3, 45.76], [-6.34, 1.59, 44.19], [-6.33, 3.48, 44.01], [-4.64, 4.02, 43.24], [-4.64, 0.8, 43.16], [-4.64, 3.5, 41.14], [-4.64, 1.29, 41.05], [-6.33, 0.78, 40.23], [-6.33, 4.32, 40.09], [-6.33, 1.6, 38.53], [-6.33, 3.49, 38.4], [-4.64, 4.01, 37.58], [-4.64, 0.78, 37.49], [-4.64, 3.5, 35.46], [-4.64, 1.29, 35.38], [-6.33, 0.78, 34.56], [-6.33, 4.32, 34.42], [-6.33, 1.6, 32.86], [-6.33, 3.49, 32.73], [-4.64, 4.01, 31.9], [-4.64, 0.78, 31.82], [-4.65, 3.48, 29.84], [-4.64, 1.3, 29.78], [-6.34, 0.79, 28.98], [-6.3, 4.35, 28.78], [-6.32, 1.67, 27.38], [-6.29, 3.5, 27.09], [-4.6, 3.91, 26.16], [-4.6, 0.71, 26.34]], "largest_force_eV_per_A": 0.075}, "run_times": ["structure search with the learned potential PET-MAD and D3 (192 atoms): 307 s on 16 vCPUs (Intel Xeon).", "r²SCAN+rVV10 potentials and edges of a bulk crystal in our DFT code, 2 runs (8 atoms): 5 s each on 16 vCPUs (AMD EPYC).", "HSE06 band edges of a bulk crystal in our DFT code, 2 runs (8 atoms): 7 to 9 s each on 16 vCPUs (AMD EPYC).", "r²SCAN+rVV10 relaxation of a slab in our DFT code, 5 runs (96 to 192 atoms): 60 to 584 s each on 16 vCPUs (AMD EPYC).", "r²SCAN+rVV10 single point of a slab in our DFT code, 5 runs (96 to 192 atoms): 26 to 140 s each on 16 vCPUs (AMD EPYC)."]}